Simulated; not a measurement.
{"film": "amorphous Sn–Zn oxide (Sn:Zn = 2:1)", "defect": "one H in an oxygen vacancy", "series": "Single H atoms in oxygen vacancies in amorphous Sn–Zn oxide (Sn:Zn = 2:1), from site to site", "method": "Plane-wave PAW DFT in our DFT code, at the one k-point (¼, ¼, ¼) and at the film's own fixed lattice. r²SCAN found the structures, with the middle of a smooth cutoff at 330 eV in the searches and then at 540 eV. HSE06, DD-PBE0 and HISS are single points at those structures, at 510 eV. DD-PBE0 has 1/ε∞ = 0.261 of exact exchange, by the film's calculated ε∞, and HISS is a double range-separated hybrid. An even number of electrons was relaxed without spin, and then tested for a lower magnetic state in r²SCAN, but in the hybrids only at saddles with a narrow gap. \"HSE06, relaxed\" is no single point, but has each structure converged again in HSE06. At each charge DFT relaxed starting structures about the site, and for a full shell that stayed there a learned potential proposed more. The lowest form at the site was taken, which needn't be the lowest in the cell. Where hops were searched, it then settled, step by step, into any lower minimum that it reaches with its electrons kept, either over less than 0.2 eV or, if that minimum is no hop away, by a way no higher than its lowest hop. Values are for the settled form unless they say otherwise. Only forms with the H on metal were searched, and a hydroxyl beside trapped electrons may lie lower, as one did by 1.1 eV in r²SCAN in a cell of amorphous SnO₂. Further electrons count as the defect's if a metal within 4.2 Å of the H has a good share of them, so their trap may be a new bond beside it. Some starts at −1 moved metals, an O or the H by 1 to 3 Å to make room for one, and how fast such a form arises is unknown. The learned potential followed up only the first round of those starts, and only where that gave a new or lower form. A hop moves an O or H by over 1.5 Å to another site, or changes what an H is bonded to. It keeps any trapped electrons at every minimum and saddle on its way, and in r²SCAN has a barrier back of at least 0.15 eV. Its barrier is r²SCAN's highest saddle over the start, with no zero-point energy or correction for images. Where it has several, those within 0.1 eV of that one were tested too, and some lower ones, as where its prefactor is large. Its rate adds the waiting time over any of them that lengthens the wait by a quarter or more in some method. An untested one may still be the slowest. A rate is along that one way, and counts no time in any minimum but the start. A hop's end may fall further. A single hop may be undone, so these aren't the activation energies of diffusion. Climbing-image nudged elastic bands (NEBs) ran towards the likeliest neighbouring minima. A saddle was sought at each hump, and any that converged was relaxed down both sides, until saddles, or NEBs with no hump, joined the two ends, or a few rounds had run. The lowest hops found are given, with each sort of end in turn. Rates are from harmonic transition-state theory with quantum modes and no thermal expansion, times Skodje and Truhlar's tunnelling factor for a parabolic barrier. A prefactor is one saddle's rate divided by exp(−barrier/kT), so it includes the zero-point energy, which the barrier leaves out. Every method's rate has r²SCAN's prefactor, in which any other mode within 15 cm⁻¹ of zero counts as 15. The modes are the whole cell's, at the lower cutoff. Structures and charges are r²SCAN's. A metal counts as bonded to O and to H within 2.6 and 2.35 Å for Sn and 2.5 and 2.25 Å for Zn. A bond to O is broken or made if it passes that by 0.15 Å on both sides. Coordinates are in Å from the O, the vacant site, the H or the middle of two H.", "film's_making": "The film is modelled by 6 cubic and periodic cells of 152 atoms, with no surface and no hydrogen of their own. They're fully oxidised (Sn at +4, Zn at +2), so no cation dopes them, and they have no carriers. A learned potential cooled each from a melt, at 30 K/ps from 1,900 to 700 K, at no pressure. Its cations began mixed at random, and cells so small can't show whether they would separate. r²SCAN relaxed the cells to zero pressure, though a cube keeps a shear stress, mostly of 1 to 2 GPa, and aged them: it put a vacancy (neutral, and +2) or a proton at each O, or a hydride beside each metal atom, relaxed, undid that and relaxed again, and kept forms that were over 0.04 eV lower with no O–O or metal–metal bond. A wider search can still find lower ones. A sputtered or ALD film isn't made so, and its structure may differ.", "known_errors": "A random sample of defects was repeated, across some tens of amorphous oxides of In or Sn with various other cations. At the same structures, 55 r²SCAN barriers differed in VASP by 0.04 eV (root mean square; 5% of their mean). Against the RPA at the same structures, 227 barriers differed by 14% of their mean in r²SCAN, 8% in HSE06, 7% in DD-PBE0 and 18% in HISS (root mean squares). On average r²SCAN's were 7% lower, and HISS's 7% higher. The following tests are of the same methods in amorphous In–Ga–Zn oxides, and not in this film. At 34 sites r²SCAN's search was repeated with twice the effort and another seed. Of their 50 lowest barriers, 37 stayed within 0.05 eV. The rest moved by a median of 24%, and three several-fold, mostly as the defect began in another form. At the full cutoff and with opposite finite differences, 12 hops' r²SCAN prefactors moved by 0.08 of a decade (root mean square; 20%), but the harmonic approximation itself wasn't tested. Converged again in cells eight times as large, in r²SCAN at the lower cutoff, 61 barriers moved by 0.10 eV (root mean square; 12% of their mean), and most where the defect rearranges the film widely. Nine more had saddles whose filled level lay over r²SCAN's conduction edge or within 0.3 eV of it, and at least four of those ionised. Even with their electrons kept at the defect, the nine fell by 25% on average (17% in HSE06 at those structures), and two by over 75%.", "lab_check": "Nothing that this method gives for defects in this film has been checked against measurements. Against six measured amorphous oxides with Sn or Mg, HSE06's gaps were on average 31% too narrow, and HISS's and DD-PBE0's 12 and 15% off (root mean squares). What follows is of the same method in oxides of In, Ga and Zn alone. We found no measured barrier or rate that is known to be this defect's, so these values are unchecked. Models of films' anneals and transistors' drift that were built on like calculations have missed their tests against measurements.", "cell": {"atoms": "Sn38 Zn19 O95", "side_Å": 12.49, "film's_density_g/cm³": 6.33}, "site": "cell 1, site 100 (Sn2Zn), an O that was chosen at random, apart from its cell's others", "charges": [{"charge": "+1", "start": {"vacant_O_site_in_the_perfect_film": {"its_metals_(and_how_many_O_each_has)": "Sn at 2.01 Å (5 O), Zn at 2.02 Å (4 O), Sn at 2.03 Å (6 O)", "Bader_charge_e": -1.3, "electron's_potential_energy_over_the_mean_at_O_eV": -0.05}, "hydrogen_is": "H on metal", "hydrogen": [{"nearest_O_Å": 2.242, "its_metals": "Sn at 1.71 Å (5 O)", "Bader_charge_e": -0.33}]}, "search": "36 relaxations at neighbouring places, 33 NEBs and 36 saddles", "hops": [{"hop": "from H on metal to a hydroxyl", "saddles_on_the_way": 1, "H_moves_Å": [0.8], "film's_change": {"furthest_move": "O by 0.54 Å", "move_over_0.5_Å": "2 O", "bonds_made": "1 Zn–O"}, "saddle": {"its_unstable_mode_moves_most": "H", "hydrogen": [{"nearest_O_Å": 1.418, "next_O_Å": 2.61, "between_those_O_Å": 2.57, "nearest_O's_metals": "Sn at 1.93 Å (5 O), Zn at 2.03 Å (5 O), Zn at 2.14 Å (4 O)", "its_metals": "Sn at 1.85 Å (5 O)", "Bader_charge_e": 0.05}], "atoms_within_3.5_Å_of_the_moving_H_xyz": "H 0.00 0.00 0.00; O -0.98 0.81 -0.62; Sn 1.19 -1.12 0.86; Zn -1.33 -1.02 -1.66; O 0.20 -0.36 -2.58; Sn -1.53 1.97 0.82; Zn -0.28 1.62 -2.35; O -1.39 0.64 2.46; O 2.84 -0.74 -0.41; O 1.73 0.40 2.46; O -0.16 -2.01 2.27; O 0.11 2.85 1.38; O -1.32 -2.80 -0.84; O 1.56 -3.00 -0.03; O 1.61 2.29 -2.03", "imaginary_wavenumber_cm⁻¹": 704}, "end": {"hydrogen_is": "a hydroxyl", "hydrogen": [{"nearest_O_Å": 1.003, "next_O_Å": 2.46, "between_those_O_Å": 2.59, "nearest_O's_metals": "Sn at 1.97 Å (5 O), Zn at 2.09 Å (5 O), Zn at 2.41 Å (4 O)", "Bader_charge_e": 0.51}], "trapped_electrons": {"of_the_highest_filled_level": "Sn with 5 O has 22% (and gains 0.92 e)"}}, "end_over_the_start_eV": {"r²SCAN": -0.13, "HSE06": -0.16, "DD-PBE0": -0.13, "HISS": 0.03, "HSE06, relaxed": -0.18}, "barrier_eV": {"r²SCAN": 0.27, "HSE06": 0.27, "DD-PBE0": 0.29, "HISS": 0.4, "HSE06, relaxed": 0.27}, "barrier's_range_across_methods": {"eV": 0.13, "percent_of_their_mean": 44}, "zero-point_change_eV": -0.06, "rates": {"100 °C": {"prefactor_THz": 16.0, "log10_of_the_rate_per_second": {"r²SCAN": 9.6, "HSE06": 9.6, "DD-PBE0": 9.4, "HISS": 7.8, "HSE06, relaxed": 9.6}, "range_in_decades": 1.8, "H's_rate_over_D's": 2.2}, "250 °C": {"prefactor_THz": 8.8, "log10_of_the_rate_per_second": {"r²SCAN": 10.4, "HSE06": 10.4, "DD-PBE0": 10.2, "HISS": 9.1, "HSE06, relaxed": 10.4}, "range_in_decades": 1.3, "H's_rate_over_D's": 1.8}, "400 °C": {"prefactor_THz": 6.6, "log10_of_the_rate_per_second": {"r²SCAN": 10.8, "HSE06": 10.8, "DD-PBE0": 10.7, "HISS": 9.8, "HSE06, relaxed": 10.8}, "range_in_decades": 1.0, "H's_rate_over_D's": 1.6}}, "notes": ["At the end, in r²SCAN, the highest filled level lies over the conduction edge or within 0.3 eV of it, so in a larger cell the band may take its electrons."]}, {"hop": "from H on metal to a hydroxyl", "saddles_on_the_way": 2, "H_moves_Å": [1.95], "film's_change": {"furthest_move": "O by 2.06 Å", "move_over_0.5_Å": "4 O and 1 Sn", "bonds_broken": "1 Sn–O and 2 Zn–O", "bonds_made": "1 Sn–O and 3 Zn–O"}, "saddle": {"its_unstable_mode_moves_most": "H", "hydrogen": [{"nearest_O_Å": 1.419, "next_O_Å": 2.5, "between_those_O_Å": 3.3, "nearest_O's_metals": "Zn at 1.91 Å (3 O), Zn at 2.06 Å (4 O), Sn at 2.18 Å (6 O)", "its_metals": "Sn at 1.95 Å (5 O), Zn at 2.22 Å (3 O)", "Bader_charge_e": 0.05}], "atoms_within_3.5_Å_of_the_moving_H_xyz": "H 0.00 0.00 0.00; O -0.23 0.07 -1.40; Sn 0.71 -0.65 1.70; Zn -1.89 -0.74 -0.90; O 2.44 -0.27 0.52; Zn -0.53 2.10 -1.43; O 1.11 -2.53 0.84; O -2.05 2.11 -0.26; O -1.79 -2.43 0.00; Zn 2.48 -1.64 -1.03; O 2.46 0.15 -2.01; O 1.26 2.74 -1.09; Sn 2.85 1.52 -0.53; Sn 0.89 0.22 -3.27; O 1.06 -2.74 -1.84", "imaginary_wavenumber_cm⁻¹": 1197}, "end": {"hydrogen_is": "a hydroxyl", "hydrogen": [{"nearest_O_Å": 0.973, "next_O_Å": 1.92, "between_those_O_Å": 2.57, "nearest_O's_metals": "Zn at 2.11 Å (4 O), Sn at 2.12 Å (6 O), Zn at 2.22 Å (5 O)", "Bader_charge_e": 0.59}], "trapped_electrons": {"of_the_highest_filled_level": "Sn with 4 O has 31% (and gains 0.94 e)"}}, "end_over_the_start_eV": {"r²SCAN": -1.56, "HSE06": -1.72, "DD-PBE0": -1.72, "HISS": -1.7, "HSE06, relaxed": -1.72}, "barrier_eV": {"r²SCAN": 0.96, "HSE06": 1.1, "DD-PBE0": 1.12, "HISS": 1.39, "HSE06, relaxed": 1.1}, "barrier's_range_across_methods": {"eV": 0.43, "percent_of_their_mean": 38}, "zero-point_change_eV": -0.1, "rates": {"100 °C": {"prefactor_THz": 560.0, "log10_of_the_rate_per_second": {"r²SCAN": 1.7, "HSE06": 0.0, "DD-PBE0": -0.4, "HISS": -4.1, "HSE06, relaxed": -0.1}, "range_in_decades": 5.8, "H's_rate_over_D's": 3.7}, "250 °C": {"prefactor_THz": 170.0, "log10_of_the_rate_per_second": {"r²SCAN": 4.9, "HSE06": 3.7, "DD-PBE0": 3.4, "HISS": 0.8, "HSE06, relaxed": 3.6}, "range_in_decades": 4.1, "H's_rate_over_D's": 2.2}, "400 °C": {"prefactor_THz": 100.0, "log10_of_the_rate_per_second": {"r²SCAN": 6.8, "HSE06": 5.8, "DD-PBE0": 5.6, "HISS": 3.6, "HSE06, relaxed": 5.8}, "range_in_decades": 3.2, "H's_rate_over_D's": 1.9}}}, {"hop": "H moves among the metals", "saddles_on_the_way": 1, "H_moves_Å": [3.46], "film's_change": {"furthest_move": "O by 1.71 Å", "move_over_0.5_Å": "3 O and 1 Zn", "bonds_broken": "2 Zn–O", "bonds_made": "1 Sn–O and 1 Zn–O"}, "saddle": {"its_unstable_mode_moves_most": "H", "hydrogen": [{"nearest_O_Å": 2.223, "its_metals": "Zn at 1.69 Å (4 O), Sn at 1.91 Å (5 O)", "Bader_charge_e": -0.43}], "atoms_within_3.5_Å_of_the_moving_H_xyz": "H 0.00 0.00 0.00; Zn -1.49 0.78 -0.21; Sn -0.14 -1.90 -0.13; O 1.29 -1.28 1.28; O -0.35 1.70 -1.53; Sn 0.86 0.62 2.10; O -0.66 1.93 1.25; O -2.04 -1.24 0.21; O 1.34 -1.44 -1.48; Zn 2.66 -0.29 -0.72; O 2.40 1.09 0.87; O 2.58 1.48 -1.68; O -0.47 -0.19 3.41", "imaginary_wavenumber_cm⁻¹": 80}, "end": {"hydrogen_is": "H on metal", "hydrogen": [{"nearest_O_Å": 2.349, "its_metals": "Zn at 1.78 Å (4 O), Sn at 1.85 Å (5 O)", "Bader_charge_e": -0.4}]}, "end_over_the_start_eV": {"r²SCAN": 0.91, "HSE06": 1.03, "DD-PBE0": 1.05, "HISS": 1.22, "HSE06, relaxed": 1.03}, "barrier_eV": {"r²SCAN": 1.2, "HSE06": 1.33, "DD-PBE0": 1.36, "HISS": 1.62, "HSE06, relaxed": 1.33}, "barrier's_range_across_methods": {"eV": 0.42, "percent_of_their_mean": 31}, "zero-point_change_eV": -0.03, "rates": {"100 °C": {"prefactor_THz": 6.2, "log10_of_the_rate_per_second": {"r²SCAN": -3.4, "HSE06": -5.2, "DD-PBE0": -5.6, "HISS": -9.0, "HSE06, relaxed": -5.1}, "range_in_decades": 5.7, "H's_rate_over_D's": 1.0}, "250 °C": {"prefactor_THz": 5.4, "log10_of_the_rate_per_second": {"r²SCAN": 1.2, "HSE06": -0.1, "DD-PBE0": -0.4, "HISS": -2.8, "HSE06, relaxed": 0.0}, "range_in_decades": 4.1, "H's_rate_over_D's": 1.0}, "400 °C": {"prefactor_THz": 5.0, "log10_of_the_rate_per_second": {"r²SCAN": 3.7, "HSE06": 2.7, "DD-PBE0": 2.5, "HISS": 0.6, "HSE06, relaxed": 2.8}, "range_in_decades": 3.1, "H's_rate_over_D's": 1.0}}}]}], "note_on_the_runs": "A run of rough relaxations has up to four, with the time of all and the steps of the longest.", "run_times": ["rough r²SCAN relaxations of a search, in our DFT code, 9 runs (152 atoms): 326 to 769 s each on 4 vCPUs (AMD EPYC, Intel Xeon).", "rough r²SCAN bands, with their saddles and descents, in our DFT code, 33 runs (152 atoms): 214 to 10,312 s each on 4 vCPUs (AMD EPYC, Intel Xeon).", "r²SCAN saddle search and single point, in our DFT code, 3 runs (152 atoms): 226 to 423 s each on 8 vCPUs (AMD EPYC, Intel Xeon).", "single points in HSE06, DD-PBE0, HISS, with the search for lower states, in our DFT code, 6 runs (152 atoms): 37 to 106 s each on one H100.", "HSE06 saddle search and single point, in our DFT code, 3 runs (152 atoms): 30 to 32 s each on one H100.", "r²SCAN relaxation and single point, in our DFT code, 3 runs (152 atoms): 128 to 218 s each on 8 vCPUs (AMD EPYC).", "HSE06 relaxation and single point, in our DFT code, 3 runs (152 atoms): 22 to 34 s each on one H100.", "the whole cell's rough r²SCAN force constants, by finite differences, in our DFT code, 4 runs (152 atoms): 135 to 177 s each on one H100."]}